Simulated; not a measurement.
{"material": "Fm-3m CaTe(100) on Fm-3m CrN(100)", "family": "junctions of semiconductors and insulators", "design": {"substrate": "CrN", "film": "CaTe", "fit": 1}, "method": "One abrupt interface between two stoichiometric slabs in vacuum, at 0 K, with the film strained to the substrate. Indices are on the axes of each space group's standard setting. Each crystal was relaxed beforehand in r²SCAN+rVV10 in VASP. The learned potential PET-MAD ranked its faces and endings, and with D3 chose the arrangement, and but for magnetic metals and some other magnets set the film's thinning and inner displacements and each slab's far face, which DFT holds as they are. r²SCAN+rVV10 in our DFT code (PAW, 480 eV, dipole correction) relaxed up to 6 Å on each side of the interface, and the same atoms of each slab alone, for up to three pairs of endings. The values are those of the pair with the highest work of separation less the cost of its two cuts, which is the potential's less what the bare slabs gain in DFT. Band edges are those of the unstrained bulk crystals in HSE06, plus any spin–orbit shift from r²SCAN in VASP, lined up by the atoms' potentials in each slab's middle, and followed to the interface along any field there.", "check_against_measurements": {"summary": "The valence offsets were compared with published measurements on 103 pairs, whatever face was measured, and the conduction offsets on 40, many of them derived from measured gaps. They were 0.91 and 0.93 eV off (root mean square). Half of the valence offsets were within 0.38 eV, but 19 missed by over 1 eV, and the worst by 3.9 eV. Sorted afterwards, those with a face that is said to be made neutral by a partly filled plane, or with a warning of a field, did no better than predicting no change, and those with a gap of over 6 eV were about 1.2 eV off. The work and the dipole are unchecked. About a fifth of the library was added after this comparison: most of its magnets, ordered alloys and semimetals, every crystal of over 24 atoms, and those with Pr, Nd or a noble gas.", "properties": {"valence offset": {"bar": "missed, with a mean error in a change of 0.92 eV, against a bar of 0.35 and 1.76 for predicting no change", "least_change_taken_as_resolved": "0.95 eV"}, "conduction offset": {"bar": "missed, with a mean error in a change of 0.70 eV, against a bar of 0.35 and 1.42 for predicting no change", "least_change_taken_as_resolved": "0.95 eV"}}}, "known_limit": "Our DFT code often warns that a k-mesh, which is shifted off Γ, lacks the crystal's symmetry. For 107 bulk crystals with that warning, the HSE06 gaps were within 0.1 eV of VASP's. Its effect on the slabs is untested.", "warnings": ["Real CrN has another antiferromagnetic order than this one.", "HSE06 can miss a magnet's gap by over 1 eV. It makes those of iron(III)'s and chromium(III)'s oxides too wide, and those of manganese(II)'s compounds too narrow.", "Nothing tests how far the two crystals would react in time, or whether this interface could be grown. Other faces, endings or oxygen contents can give very different values."], "caution": "Some of these results are doubtful; see the notes after them.", "substrate": {"formula": "CrN", "space_group": "Fm-3m", "lattice_lengths_A": [4.15, 4.15, 4.15], "face": "(100)", "cells_in_the_ending": 1, "outer_planes_before_relaxing": "Cr₂N₂, Cr₂N₂ at 2.1 Å", "on_the_relaxed_bare_face": "each element's outermost atom lies at a depth of 0.0 Å for N and 0.1 Å for Cr", "space_group_note": "The group is that without the spins. The cell was relaxed in a magnetic order of lower symmetry.", "hse06_gap_eV": 1.62, "r2scan_rvv10_gap_without_spin_orbit_coupling_eV": 0.29, "spin_orbit_coupling_included": false, "bare_ionisation_energy_eV": 4.92, "bare_electron_affinity_eV": 3.3}, "film": {"formula": "CaTe", "space_group": "Fm-3m", "lattice_lengths_A": [6.36, 6.36, 6.36], "face": "(100)", "cells_in_the_ending": 1, "outer_planes_before_relaxing": "CaTe, CaTe at 3.2 Å", "on_the_relaxed_bare_face": "each element's outermost atom lies at a depth of 0.0 Å for Te and 0.2 Å for Ca", "note": "The lattice lengths are the unstrained crystal's, and the bare levels the strained film's.", "hse06_gap_eV": 2.02, "r2scan_rvv10_gap_without_spin_orbit_coupling_eV": 1.9, "spin_orbit_coupling_included": true, "bare_ionisation_energy_eV": 4.73, "bare_electron_affinity_eV": 2.7}, "fit": "4 cells of CaTe(100) on 5 of CrN(100), with [001] along [01-3], in 86.1 Å² and 268 atoms; the film is strained by +5.0% and +1.4% in the plane and −1.0% along its normal", "values": {"valence_offset_eV": -0.07, "conduction_offset_eV": 0.33, "work_of_separation_J_per_m2": 0.73, "shortest_distance_across_A": 2.58, "interface_dipole_eV": -0.27, "alignment": "between types I and II, as the two valence edges are nearly level"}, "standard_errors": {}, "definitions": {"valence_offset_eV": "The film's valence edge less the substrate's.", "conduction_offset_eV": "The film's conduction edge less the substrate's.", "work_of_separation_J_per_m2": "The energy to part the interface into two relaxed slabs, with the film still strained.", "shortest_distance_across_A": "The shortest distance between an atom of the substrate and one of the film.", "interface_dipole_eV": "How far joining raises the film's levels against the substrate's, from where a common vacuum level puts them."}, "search": ["the learned potential PET-MAD, with D3's dispersion, relaxed 32 placings, and has a work of separation of 0.47 J/m² for this one", "CrN ends, before relaxing and in one cell of its face, in Cr₂N₂, Cr₂N₂ at 2.1 Å", "CaTe ends, before relaxing and in one cell of its face, in CaTe, CaTe at 3.2 Å", "the potential has no spin, and was given Al in place of Cr", "in the search, magnetic CrN kept its bulk's structure throughout"], "other_endings": [], "bonding": "shortest distance across 2.58 Å (Ca–N, the film's atom first); contacts within 1.17 times their covalent radii and 0.7 Å of both atoms' shortest: Ca–N 2.3 per nm² at 2.58 Å, Te–Cr 4.6 per nm² at 2.89–3.08 Å, Ca–Cr 7.0 per nm² at 3.15–3.56 Å", "magnetism": ["bulk CrN is antiferromagnetic, with 2.8 µB on Cr, which came lowest from 3 collinear starts in VASP's r²SCAN before it was relaxed, by 23 meV for each magnetic atom; longer and non-collinear orders weren't tried, and the real crystal's may differ", "in our DFT code's spheres, which differ from VASP's, its magnetic atoms nearest the interface have 2.2 to 2.4 µB on Cr, against 2.3 µB on Cr at the bare face; inside the slab they have 2.3 to 2.4 µB on Cr", "CrN's cells are counted as magnetic ones, and its slab's moments needn't cancel", "with spins started as in the bulk, the joined cell has 0.0 µB, and its parts 0.0"], "moments_of_the_structures_atoms_bohr_magnetons": [2.42, -0.0, -2.42, 0.0, 2.35, 0.04, -2.35, -0.04, 2.37, -0.0, -2.37, 0.0, 2.36, -0.0, -2.36, 0.0, 2.37, 0.0, -2.36, -0.0, 2.37, 0.0, -2.36, -0.0, 2.37, 0.0, -2.36, 0.0, 2.34, -0.0, -2.37, -0.0, 2.36, -0.01, -2.36, -0.0, 2.35, -0.03, -2.29, 0.02, 2.37, 0.0, -2.31, 0.0, 2.42, -0.0, -2.42, 0.0, 2.35, 0.04, -2.35, -0.04, 2.37, -0.0, -2.37, 0.0, 2.36, -0.0, -2.36, 0.0, 2.37, 0.0, -2.37, -0.0, 2.36, -0.0, -2.36, 0.0, 2.37, 0.0, -2.37, 0.0, 2.33, 0.0, -2.36, -0.01, 2.35, -0.01, -2.33, -0.0, 2.31, -0.03, -2.24, 0.03, 2.2, 0.01, -2.42, 0.01, 2.42, -0.0, -2.42, 0.0, 2.35, 0.04, -2.35, -0.04, 2.37, -0.0, -2.37, 0.0, 2.36, -0.0, -2.36, 0.0, 2.36, 0.0, -2.36, -0.0, 2.36, 0.0, -2.37, -0.0, 2.37, -0.0, -2.37, -0.0, 2.37, 0.0, -2.32, -0.0, 2.36, 0.01, -2.35, 0.01, 2.24, -0.02, -2.35, 0.03, 2.3, -0.0, -2.3, 0.01, 2.42, -0.0, -2.42, 0.0, 2.35, 0.04, -2.35, -0.04, 2.37, -0.0, -2.37, 0.0, 2.36, -0.0, -2.36, 0.0, 2.36, 0.0, -2.37, -0.0, 2.36, -0.0, -2.36, -0.0, 2.37, 0.0, -2.37, -0.0, 2.32, 0.0, -2.33, -0.0, 2.35, 0.0, -2.35, -0.01, 2.24, -0.03, -2.24, 0.02, 2.3, -0.01, -2.2, -0.01, 2.42, -0.0, -2.42, 0.0, 2.35, 0.04, -2.35, -0.04, 2.37, -0.0, -2.37, 0.0, 2.36, -0.0, -2.36, 0.0, 2.37, 0.0, -2.37, -0.0, 2.36, 0.0, -2.36, 0.0, 2.36, -0.0, -2.37, -0.0, 2.36, 0.01, -2.34, 0.0, 2.33, 0.0, -2.36, 0.01, 2.29, -0.02, -2.31, 0.03, 2.41, -0.01, -2.37, -0.0, 0.0, -0.0, -0.0, 0.0, -0.0, -0.0, -0.0, -0.0, -0.0, -0.0, -0.0, -0.0, -0.0, -0.0, 0.0, -0.0, 0.0, 0.0, 0.0, 0.0, 0.0, 0.0, 0.0, 0.0, -0.0, -0.0, -0.0, -0.0, -0.0, -0.0, -0.0, -0.0, -0.0, -0.0, 0.0, -0.02, 0.0, 0.0, 0.0, -0.0, 0.0, 0.0, 0.0, 0.0, 0.0, 0.0, -0.0, 0.02], "structure": {"cell_A": [[2.985, 5.765, 0.0], [-11.941, 5.765, 0.0], [0.0, 0.0, 53.76]], "symbols": "Cr N Cr N Cr N Cr N Cr N Cr N Cr N Cr N Cr N Cr N Cr N Cr N Cr N Cr N Cr N Cr N Cr N Cr N Cr N Cr N Cr N Cr N Cr N Cr N Cr N Cr N Cr N Cr N Cr N Cr N Cr N Cr N Cr N Cr N Cr N Cr N Cr N Cr N Cr N Cr N Cr N Cr N Cr N Cr N Cr N Cr N Cr N Cr N Cr N Cr N Cr N Cr N Cr N Cr N Cr N Cr N Cr N Cr N Cr N Cr N Cr N Cr N Cr N Cr N Cr N Cr N Cr N Cr N Cr N Cr N Cr N Cr N Cr N Cr N Cr N Cr N Cr N Cr N Cr N Cr N Cr N Cr N Cr N Cr N Cr N Cr N Cr N Cr N Cr N Cr N Cr N Cr N Cr N Cr N Cr N Cr N Cr N Cr N Cr N Cr N Cr N Cr N Cr N Cr N Cr N Cr N Cr N Cr N Cr N Cr N Ca Te Ca Te Ca Te Ca Te Ca Te Ca Te Ca Te Ca Te Ca Te Ca Te Ca Te Ca Te Ca Te Ca Te Ca Te Ca Te Ca Te Ca Te Ca Te Ca Te Ca Te Ca Te Ca Te Ca Te", "substrate_atoms": 220, "positions_from_the_learned_potential_A": [[-5.97, 7.6, 6.99], [-7.46, 9.05, 6.99], [-8.96, 4.72, 6.99], [-7.46, 6.16, 6.99], [-7.46, 9.15, 9.06], [-8.96, 4.83, 9.06], [-7.46, 6.27, 9.06], [-5.97, 7.71, 9.06], [-8.96, 4.93, 11.13], [-7.46, 6.37, 11.13], [-5.97, 7.81, 11.13], [-7.46, 9.25, 11.13], [-7.46, 6.48, 13.2], [-5.97, 7.92, 13.2], [-7.46, 9.36, 13.2], [-8.96, 5.03, 13.2], [-5.97, 8.02, 15.27], [-7.46, 9.46, 15.27], [-8.96, 5.14, 15.27], [-7.46, 6.58, 15.27], [-7.46, 9.57, 17.35], [-8.96, 5.24, 17.35], [-7.46, 6.68, 17.35], [-5.97, 8.13, 17.35], [-8.96, 5.35, 19.42], [-7.46, 6.79, 19.42], [-5.97, 8.23, 19.42], [-7.46, 9.67, 19.42], [-7.46, 6.89, 21.49], [-5.97, 8.34, 21.49], [-7.46, 9.78, 21.49], [-8.96, 5.45, 21.49], [-5.97, 8.44, 23.56], [-7.46, 9.88, 23.56], [-8.96, 5.56, 23.56], [-7.46, 7.0, 23.56], [-7.46, 9.99, 25.64], [-8.96, 5.66, 25.64], [-7.46, 7.1, 25.64], [-5.97, 8.54, 25.64], [-8.96, 5.77, 27.71], [-7.46, 7.21, 27.71], [-8.96, 8.65, 27.71], [-7.46, 10.09, 27.71], [-2.99, 7.6, 6.99], [-4.48, 9.05, 6.99], [-5.97, 4.72, 6.99], [-4.48, 6.16, 6.99], [-4.48, 9.15, 9.06], [-5.97, 4.83, 9.06], [-4.48, 6.27, 9.06], [-2.99, 7.71, 9.06], [-5.97, 4.93, 11.13], [-4.48, 6.37, 11.13], [-2.99, 7.81, 11.13], [-4.48, 9.25, 11.13], [-4.48, 6.48, 13.2], [-2.99, 7.92, 13.2], [-4.48, 9.36, 13.2], [-5.97, 5.03, 13.2], [-2.99, 8.02, 15.27], [-7.46, 3.7, 15.27], [-5.97, 5.14, 15.27], [-4.48, 6.58, 15.27], [-7.46, 3.8, 17.35], [-5.97, 5.24, 17.35], [-4.48, 6.68, 17.35], [-2.99, 8.13, 17.35], [-5.97, 5.35, 19.42], [-4.48, 6.79, 19.42], [-2.99, 8.23, 19.42], [-7.46, 3.91, 19.42], [-4.48, 6.89, 21.49], [-2.99, 8.34, 21.49], [-7.46, 4.01, 21.49], [-5.97, 5.45, 21.49], [-2.99, 8.44, 23.56], [-7.46, 4.12, 23.56], [-5.97, 5.56, 23.56], [-4.48, 7.0, 23.56], [-7.46, 4.22, 25.64], [-5.97, 5.66, 25.64], [-4.48, 7.1, 25.64], [-2.99, 8.54, 25.64], [-5.97, 5.77, 27.71], [-4.48, 7.21, 27.71], [-5.97, 8.65, 27.71], [-7.46, 4.32, 27.71], [-2.99, 1.84, 6.99], [-4.48, 3.28, 6.99], [-2.99, 4.72, 6.99], [-1.49, 6.16, 6.99], [-4.48, 3.38, 9.06], [-2.99, 4.83, 9.06], [-1.49, 6.27, 9.06], [-2.99, 1.94, 9.06], [-2.99, 4.93, 11.13], [-1.49, 6.37, 11.13], [-2.99, 2.05, 11.13], [-4.48, 3.49, 11.13], [-1.49, 6.48, 13.2], [-2.99, 2.15, 13.2], [-4.48, 3.59, 13.2], [-2.99, 5.03, 13.2], [-2.99, 2.26, 15.27], [-4.48, 3.7, 15.27], [-2.99, 5.14, 15.27], [-1.49, 6.58, 15.27], [-4.48, 3.8, 17.35], [-2.99, 5.24, 17.35], [-1.49, 6.68, 17.35], [-2.99, 2.36, 17.35], [-2.99, 5.35, 19.42], [-1.49, 6.79, 19.42], [-2.99, 2.47, 19.42], [-4.48, 3.91, 19.42], [-1.49, 6.89, 21.49], [-2.99, 2.57, 21.49], [-4.48, 4.01, 21.49], [-2.99, 5.45, 21.49], [-2.99, 2.67, 23.56], [-4.48, 4.12, 23.56], [-2.99, 5.56, 23.56], [-1.49, 7.0, 23.56], [-4.48, 4.22, 25.64], [-2.99, 5.66, 25.64], [-1.49, 7.1, 25.64], [-2.99, 2.78, 25.64], [-2.99, 5.77, 27.71], [-1.49, 7.21, 27.71], [-5.97, 2.88, 27.71], [-4.48, 4.32, 27.71], [-8.96, 7.6, 6.99], [1.49, 3.28, 6.99], [-8.96, 10.49, 6.99], [-10.45, 6.16, 6.99], [1.49, 3.38, 9.06], [-8.96, 10.59, 9.06], [-10.45, 6.27, 9.06], [-8.96, 7.71, 9.06], [-8.96, 10.7, 11.13], [-10.45, 6.37, 11.13], [-8.96, 7.81, 11.13], [1.49, 3.49, 11.13], [-10.45, 6.48, 13.2], [-8.96, 7.92, 13.2], [1.49, 3.59, 13.2], [-8.96, 10.8, 13.2], [-8.96, 8.02, 15.27], [1.49, 3.7, 15.27], [-8.96, 10.9, 15.27], [-10.45, 6.58, 15.27], [1.49, 3.8, 17.35], [-8.96, 11.01, 17.35], [-10.45, 6.68, 17.35], [-8.96, 8.13, 17.35], [-8.96, 11.11, 19.42], [-10.45, 6.79, 19.42], [-8.96, 8.23, 19.42], [1.49, 3.91, 19.42], [-10.45, 6.89, 21.49], [-8.96, 8.34, 21.49], [1.49, 4.01, 21.49], [-8.96, 11.22, 21.49], [-8.96, 8.44, 23.56], [1.49, 4.12, 23.56], [-8.96, 11.32, 23.56], [-10.45, 7.0, 23.56], [1.49, 4.22, 25.64], [-8.96, 11.43, 25.64], [-10.45, 7.1, 25.64], [-8.96, 8.54, 25.64], [0.0, 0.0, 27.71], [-10.45, 7.21, 27.71], [0.0, 2.88, 27.71], [1.49, 4.32, 27.71], [-0.0, 1.84, 6.99], [-1.49, 3.28, 6.99], [-0.0, 4.72, 6.99], [1.49, 6.16, 6.99], [-1.49, 3.38, 9.06], [-0.0, 4.83, 9.06], [1.49, 6.27, 9.06], [-0.0, 1.94, 9.06], [-0.0, 4.93, 11.13], [1.49, 6.37, 11.13], [-0.0, 2.05, 11.13], [-1.49, 3.49, 11.13], [1.49, 6.48, 13.2], [-0.0, 2.15, 13.2], [-1.49, 3.59, 13.2], [-0.0, 5.03, 13.2], [-0.0, 2.26, 15.27], [-1.49, 3.7, 15.27], [-0.0, 5.14, 15.27], [-1.49, 0.82, 15.27], [-1.49, 3.8, 17.35], [-0.0, 5.24, 17.35], [-1.49, 0.92, 17.35], [-0.0, 2.36, 17.35], [-0.0, 5.35, 19.42], [-1.49, 1.02, 19.42], [-0.0, 2.47, 19.42], [-1.49, 3.91, 19.42], [-1.49, 1.13, 21.49], [-0.0, 2.57, 21.49], [-1.49, 4.01, 21.49], [-0.0, 5.45, 21.49], [-0.0, 2.67, 23.56], [-1.49, 4.12, 23.56], [0.0, 5.56, 23.56], [-1.49, 1.23, 23.56], [-1.49, 4.22, 25.64], [0.0, 5.66, 25.64], [-1.49, 1.34, 25.64], [-0.0, 2.78, 25.64], [0.0, 5.77, 27.71], [-1.49, 1.44, 27.71], [-2.99, 2.88, 27.71], [-1.49, 4.32, 27.71], [-9.97, 7.04, 46.62], [-8.48, 9.92, 46.77], [-8.48, 9.94, 43.6], [-9.98, 7.05, 43.56], [-9.98, 7.05, 40.43], [-8.49, 9.93, 40.43], [-8.49, 9.93, 37.28], [-9.98, 7.05, 37.28], [-9.96, 7.05, 34.14], [-8.49, 9.95, 34.14], [-8.4, 9.95, 31.04], [-9.95, 7.07, 31.02], [-4.0, 4.16, 46.62], [-2.51, 7.04, 46.77], [-2.51, 7.05, 43.6], [-4.01, 4.17, 43.56], [-4.01, 4.17, 40.43], [-2.52, 7.05, 40.43], [-2.52, 7.05, 37.28], [-4.01, 4.17, 37.28], [-3.99, 4.17, 34.14], [-2.52, 7.06, 34.14], [-2.42, 7.06, 31.04], [-3.98, 4.19, 31.02], [0.47, 5.6, 46.62], [-1.02, 2.72, 46.77], [-1.01, 2.73, 43.6], [0.47, 5.61, 43.56], [0.47, 5.61, 40.43], [-1.03, 2.73, 40.43], [-1.03, 2.73, 37.28], [0.47, 5.61, 37.28], [0.46, 5.6, 34.11], [-1.02, 2.71, 34.15], [-1.12, 2.7, 31.08], [0.44, 5.58, 30.96], [-5.5, 8.48, 46.62], [-6.99, 5.6, 46.77], [-6.98, 5.61, 43.6], [-5.5, 8.49, 43.56], [-5.5, 8.49, 40.43], [-7.0, 5.61, 40.43], [-7.0, 5.61, 37.28], [-5.5, 8.49, 37.28], [-5.51, 8.48, 34.11], [-6.99, 5.59, 34.15], [-7.08, 5.58, 31.08], [-5.53, 8.46, 30.96]], "relaxed_positions_A": [[-5.97, 7.6, 6.99], [-7.46, 9.05, 6.99], [-8.96, 4.72, 6.99], [-7.46, 6.16, 6.99], [-7.46, 9.15, 9.06], [-8.96, 4.83, 9.06], [-7.46, 6.27, 9.06], [-5.97, 7.71, 9.06], [-8.96, 4.93, 11.13], [-7.46, 6.37, 11.13], [-5.97, 7.81, 11.13], [-7.46, 9.25, 11.13], [-7.46, 6.48, 13.2], [-5.97, 7.92, 13.2], [-7.46, 9.36, 13.2], [-8.96, 5.03, 13.2], [-5.97, 8.02, 15.27], [-7.46, 9.46, 15.27], [-8.96, 5.14, 15.27], [-7.46, 6.58, 15.27], [-7.46, 9.57, 17.35], [-8.96, 5.24, 17.35], [-7.46, 6.68, 17.35], [-5.97, 8.13, 17.35], [-8.96, 5.35, 19.42], [-7.46, 6.79, 19.42], [-5.97, 8.23, 19.42], [-7.46, 9.67, 19.42], [-7.46, 6.89, 21.49], [-5.97, 8.34, 21.49], [-7.46, 9.78, 21.49], [-8.96, 5.45, 21.49], [-5.98, 8.44, 23.57], [-7.47, 9.88, 23.58], [-8.96, 5.55, 23.56], [-7.47, 7.0, 23.54], [-7.47, 9.99, 25.68], [-8.96, 5.64, 25.67], [-7.46, 7.12, 25.63], [-5.98, 8.55, 25.67], [-8.99, 5.84, 27.71], [-7.45, 7.2, 27.66], [-8.99, 8.59, 27.64], [-7.52, 10.08, 27.84], [-2.99, 7.6, 6.99], [-4.48, 9.05, 6.99], [-5.97, 4.72, 6.99], [-4.48, 6.16, 6.99], [-4.48, 9.15, 9.06], [-5.97, 4.83, 9.06], [-4.48, 6.27, 9.06], [-2.99, 7.71, 9.06], [-5.97, 4.93, 11.13], [-4.48, 6.37, 11.13], [-2.99, 7.81, 11.13], [-4.48, 9.25, 11.13], [-4.48, 6.48, 13.2], [-2.99, 7.92, 13.2], [-4.48, 9.36, 13.2], [-5.97, 5.03, 13.2], [-2.99, 8.02, 15.27], [-7.46, 3.7, 15.27], [-5.97, 5.14, 15.27], [-4.48, 6.58, 15.27], [-7.46, 3.8, 17.35], [-5.97, 5.24, 17.35], [-4.48, 6.68, 17.35], [-2.99, 8.13, 17.35], [-5.97, 5.35, 19.42], [-4.48, 6.79, 19.42], [-2.99, 8.23, 19.42], [-7.46, 3.91, 19.42], [-4.48, 6.89, 21.49], [-2.99, 8.34, 21.49], [-7.46, 4.01, 21.49], [-5.97, 5.45, 21.49], [-2.99, 8.44, 23.54], [-7.47, 4.12, 23.56], [-5.97, 5.56, 23.53], [-4.48, 7.0, 23.53], [-7.49, 4.24, 25.65], [-5.99, 5.65, 25.6], [-4.48, 7.13, 25.61], [-2.99, 8.53, 25.64], [-5.95, 5.81, 27.52], [-4.46, 7.19, 27.6], [-5.95, 8.64, 27.76], [-7.45, 4.37, 27.74], [-2.99, 1.84, 6.99], [-4.48, 3.28, 6.99], [-2.99, 4.72, 6.99], [-1.49, 6.16, 6.99], [-4.48, 3.38, 9.06], [-2.99, 4.83, 9.06], [-1.49, 6.27, 9.06], [-2.99, 1.94, 9.06], [-2.99, 4.93, 11.13], [-1.49, 6.37, 11.13], [-2.99, 2.05, 11.13], [-4.48, 3.49, 11.13], [-1.49, 6.48, 13.2], [-2.99, 2.15, 13.2], [-4.48, 3.59, 13.2], [-2.99, 5.03, 13.2], [-2.99, 2.26, 15.27], [-4.48, 3.7, 15.27], [-2.99, 5.14, 15.27], [-1.49, 6.58, 15.27], [-4.48, 3.8, 17.35], [-2.99, 5.24, 17.35], [-1.49, 6.68, 17.35], [-2.99, 2.36, 17.35], [-2.99, 5.35, 19.42], [-1.49, 6.79, 19.42], [-2.99, 2.47, 19.42], [-4.48, 3.91, 19.42], [-1.49, 6.89, 21.49], [-2.99, 2.57, 21.49], [-4.48, 4.01, 21.49], [-2.99, 5.45, 21.49], [-2.98, 2.67, 23.56], [-4.48, 4.11, 23.51], [-2.98, 5.56, 23.55], [-1.49, 7.0, 23.58], [-4.48, 4.24, 25.57], [-2.98, 5.66, 25.64], [-1.49, 7.1, 25.68], [-2.99, 2.76, 25.67], [-3.02, 5.71, 27.64], [-1.53, 7.2, 27.84], [-6.01, 2.92, 27.61], [-4.53, 4.33, 27.54], [-8.96, 7.6, 6.99], [1.49, 3.28, 6.99], [-8.96, 10.49, 6.99], [-10.45, 6.16, 6.99], [1.49, 3.38, 9.06], [-8.96, 10.59, 9.06], [-10.45, 6.27, 9.06], [-8.96, 7.71, 9.06], [-8.96, 10.7, 11.13], [-10.45, 6.37, 11.13], [-8.96, 7.81, 11.13], [1.49, 3.49, 11.13], [-10.45, 6.48, 13.2], [-8.96, 7.92, 13.2], [1.49, 3.59, 13.2], [-8.96, 10.8, 13.2], [-8.96, 8.02, 15.27], [1.49, 3.7, 15.27], [-8.96, 10.9, 15.27], [-10.45, 6.58, 15.27], [1.49, 3.8, 17.35], [-8.96, 11.01, 17.35], [-10.45, 6.68, 17.35], [-8.96, 8.13, 17.35], [-8.96, 11.11, 19.42], [-10.45, 6.79, 19.42], [-8.96, 8.23, 19.42], [1.49, 3.91, 19.42], [-10.45, 6.89, 21.49], [-8.96, 8.34, 21.49], [1.49, 4.01, 21.49], [-8.96, 11.22, 21.49], [-8.95, 8.44, 23.55], [1.49, 4.12, 23.53], [-8.96, 11.33, 23.55], [-10.45, 7.0, 23.51], [1.49, 4.24, 25.61], [-8.96, 11.41, 25.64], [-10.45, 7.12, 25.57], [-8.95, 8.54, 25.64], [-0.03, 0.04, 27.61], [-10.49, 7.22, 27.53], [0.02, 2.93, 27.52], [1.5, 4.31, 27.6], [0.0, 1.84, 6.99], [-1.49, 3.28, 6.99], [0.0, 4.72, 6.99], [1.49, 6.16, 6.99], [-1.49, 3.38, 9.06], [0.0, 4.83, 9.06], [1.49, 6.27, 9.06], [0.0, 1.94, 9.06], [0.0, 4.93, 11.13], [1.49, 6.37, 11.13], [0.0, 2.05, 11.13], [-1.49, 3.49, 11.13], [1.49, 6.48, 13.2], [0.0, 2.15, 13.2], [-1.49, 3.59, 13.2], [0.0, 5.03, 13.2], [0.0, 2.26, 15.27], [-1.49, 3.7, 15.27], [0.0, 5.14, 15.27], [-1.49, 0.82, 15.27], [-1.49, 3.8, 17.35], [0.0, 5.24, 17.35], [-1.49, 0.92, 17.35], [0.0, 2.36, 17.35], [0.0, 5.35, 19.42], [-1.49, 1.02, 19.42], [0.0, 2.47, 19.42], [-1.49, 3.91, 19.42], [-1.49, 1.13, 21.49], [0.0, 2.57, 21.49], [-1.49, 4.01, 21.49], [0.0, 5.45, 21.49], [-0.0, 2.68, 23.53], [-1.5, 4.12, 23.54], [-0.01, 5.55, 23.57], [-1.5, 1.23, 23.56], [-1.5, 4.24, 25.64], [-0.01, 5.67, 25.67], [-1.51, 1.36, 25.65], [-0.01, 2.77, 25.6], [0.02, 5.76, 27.76], [-1.46, 1.49, 27.74], [-3.03, 2.95, 27.71], [-1.49, 4.32, 27.66], [-9.72, 6.97, 46.11], [-8.23, 9.85, 46.26], [-8.23, 9.86, 43.09], [-9.73, 6.98, 43.05], [-9.73, 6.98, 39.92], [-8.24, 9.86, 39.92], [-8.24, 9.86, 36.77], [-9.73, 6.98, 36.77], [-9.66, 6.98, 33.64], [-8.2, 9.88, 33.59], [-7.93, 9.92, 30.38], [-9.55, 7.05, 30.48], [-3.75, 4.09, 46.11], [-2.26, 6.97, 46.26], [-2.26, 6.98, 43.09], [-3.76, 4.1, 43.05], [-3.76, 4.1, 39.92], [-2.27, 6.98, 39.92], [-2.27, 6.98, 36.77], [-3.76, 4.1, 36.77], [-3.69, 4.1, 33.64], [-2.23, 7.0, 33.59], [-1.96, 7.04, 30.38], [-3.58, 4.17, 30.48], [0.73, 5.53, 46.11], [-0.77, 2.64, 46.26], [-0.76, 2.66, 43.09], [0.72, 5.54, 43.05], [0.72, 5.54, 39.92], [-0.78, 2.65, 39.92], [-0.78, 2.65, 36.77], [0.72, 5.54, 36.77], [0.72, 5.51, 33.65], [-0.73, 2.6, 33.63], [-0.88, 2.48, 30.51], [0.74, 5.38, 30.54], [-5.25, 8.41, 46.11], [-6.74, 5.53, 46.26], [-6.73, 5.54, 43.09], [-5.25, 8.42, 43.05], [-5.25, 8.42, 39.92], [-6.75, 5.54, 39.92], [-6.75, 5.54, 36.77], [-5.25, 8.42, 36.77], [-5.25, 8.39, 33.65], [-6.7, 5.48, 33.63], [-6.85, 5.37, 30.51], [-5.23, 8.26, 30.54]], "largest_force_eV_per_A": 0.13}, "notes_on_the_results": {"warnings": ["Relaxation hadn't settled in the joined cell (0.13 eV/Å)."]}, "run_times": ["structure search with the learned potential PET-MAD and D3 (268 atoms): 191 s on 16 vCPUs (AMD EPYC).", "r²SCAN+rVV10 potentials and edges of a bulk crystal in our DFT code, 2 runs (2 to 4 atoms): 4 to 5 s each on 16 vCPUs (AMD EPYC).", "HSE06 band edges of a bulk crystal in our DFT code, 2 runs (2 to 4 atoms): 4 to 26 s each on 16 vCPUs (AMD EPYC, Intel Xeon).", "r²SCAN+rVV10 relaxation of a slab in our DFT code, 4 runs (220 to 268 atoms): 791 to 4,231 s each on 60 vCPUs (Intel Xeon).", "r²SCAN+rVV10 single point of a slab in our DFT code, 2 runs (220 to 268 atoms): 67 to 747 s each on 60 vCPUs (Intel Xeon).", "r²SCAN+rVV10 relaxation of a slab in our DFT code (48 atoms): 66 s on 16 vCPUs (Intel Xeon).", "r²SCAN+rVV10 single point of a slab in our DFT code (48 atoms): 49 s on 16 vCPUs (Intel Xeon)."]}